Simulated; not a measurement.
{"formula": "BaPd8P4", "space_group": "I4/m", "property": "plasma frequency and Fermi velocity", "method": {"name": "r²SCAN", "program": "The DFT code and BoltzTraP2 26.3.1", "known_error": "In our tests on 28 metals, its plasma frequencies missed the measured ones by 13% in the median and were mostly too high, most of all in the magnets Fe and FeSn, at 1.7 and 2.6 times the measured."}, "notes": ["BoltzTraP2 interpolated the bands from 404 irreducible k-points. The sums over the Fermi surface are at 300 K, without spin–orbit coupling. The plasma frequency is Drude's, unscreened. All electrons are taken to have one mean free path λ, which isn't calculated. Correlations that make electrons heavier are left out."], "structure": {"cell": {"a": 10.512, "c": 4.078}, "sites": [["Ba", "2a", 0, 0, 0], ["Pd", "8h", 0.0184, 0.3588, 0], ["Pd", "8h", 0.2511, 0.6587, 0], ["P", "8h", 0.2304, 0.4354, 0]], "relaxed_in": "r²SCAN", "starting_structure": "a guess, made by putting other elements into another crystal's structure, and relaxing or resizing it with learned potentials"}, "values": {"plasma_frequency_eV": 3.27, "rms_fermi_velocity_1e5_m_per_s": 4.15, "resistivity_times_mean_free_path_1e-16_ohm_m2": 20.9, "lowest_plasma_frequency_eV": 3.19, "highest_plasma_frequency_eV": 3.42, "resistivity_times_mean_free_path_along_best_axis_1e-16_ohm_m2": 19.2, "resistivity_times_mean_free_path_along_worst_axis_1e-16_ohm_m2": 21.9}, "ground_state": {"method": "r²SCAN", "program": "dft", "energy_above_hull_meV_per_atom": 0, "magnetic_order": "none"}, "notes_on_the_results": {"notes": ["The plasma frequency is 3.19 eV in the ab plane and 3.42 along c, with a root mean square of 3.27. On their own k-mesh, these sums have 0.41 states per eV and atom at the Fermi level.", "The resistivity times λ is 21.9 × 10⁻¹⁶ Ω m² in the ab plane and 19.2 along c, with a harmonic mean of 20.9."]}, "run_times": {"this_property": ["r²SCAN single point with band energies, 5 runs (13 atoms, 192 k-points): from 11 s (bands at 56 k-points) to 22 s (bands at 404 k-points) on 16 vCPUs (AMD EPYC), summing to 83 s.", "BoltzTraP2, band interpolation and Boltzmann transport, 3 runs (13 atoms, 6 bands): from 4 s (56 irreducible k-points) to 6 s (404 irreducible k-points) on 4 vCPUs (AMD EPYC), summing to 15 s.", "Together these used 23 vCPU-minutes."]}}